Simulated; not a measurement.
{"formula": "CaGa3CmO7", "space_group": "P2_1", "property": "magnetic ground state among collinear orders", "method": {"name": "r²SCAN", "program": "dft", "known_error": "On compounds of Ce, Yb and the actinides in our tests, it told rightly whether a magnet has a net moment or is an antiferromagnet in 29 of 41, and gave moments to 30 of 43 that have no magnetic order."}, "notes": ["The moments are spins alone, and a site's is that within a sphere whose radius is about 0.4 of its atom's shortest bond.", "The values with spin–orbit coupling rest on a further run, with no atom moved and the spins started along c. All the others leave it out.", "Nearly all the compounds of Cm from which the hull is built are copies of like elements' compounds, so a missing competing phase is likelier than usual.", "The gap in r²SCAN is typically 20 to 30% too narrow, by our tests.", "With spin–orbit coupling a gap in r²SCAN is usually too narrow, so it needn't be nearer the real one than the gap without."], "caution": "Some of these results are doubtful; see the notes after them.", "values": {"magnetic_order": "antiferromagnetic", "kind_of_order_is_decided_in_this_method": false, "net_moment_μB_per_formula_unit": 0.0, "site_moments_μB": {"Cm": [6.42, -6.42]}, "with_spin_orbit": {"sizes_of_spin_moments_μB": {"Cm": 6.24}}, "without_it_on_the_same_k_points": {"sizes_of_spin_moments_μB": {"Cm": 6.42}}, "list_of_orders": [{"order": "spins opposed in all of the Cm–Cm pairs at 4.21 Å, all at 5.23 Å and none at 7.53 Å", "energy_meV_per_magnetic_atom": -0.5}, {"order": "spins opposed in all of the Cm–Cm pairs at 4.21 Å, all at 5.23 Å and all at 7.53 Å", "energy_meV_per_magnetic_atom": -0.5}, {"order": "spins opposed in all of the Cm–Cm pairs at 4.21 Å, none at 5.23 Å and none at 7.53 Å", "energy_meV_per_magnetic_atom": -0.3}, {"order": "the ground state's order (spins opposed in all of the Cm–Cm pairs at 4.21 Å, none at 5.23 Å and all at 7.53 Å)", "energy_meV_per_magnetic_atom": -0.3}, {"order": "parallel spins", "energy_meV_per_magnetic_atom": 0}]}, "structure": {"cell": {"a": 5.23, "b": 7.872, "c": 7.9, "beta": 89.32}, "sites": [["Ca", "2a", 0.028, 0, 0.4242], ["Ga", "2a", 0.4707, 0.7977, 0.6029], ["Ga", "2a", 0.4635, 0.5105, 0.891], ["Ga", "2a", 0.5088, 0.1542, 0.761], ["Cm", "2a", 0, 0.3119, 0.0939], ["O", "2a", 0.1925, 0.0164, 0.105], ["O", "2a", 0.1862, 0.2988, 0.3794], ["O", "2a", 0.2953, -0.0121, 0.6826], ["O", "2a", 0.2641, 0.5808, 0.0787], ["O", "2a", 0.3029, 0.3035, 0.8756], ["O", "2a", 0.31, 0.7684, 0.4003], ["O", "2a", 0.2999, 0.6356, 0.7296]], "relaxed_in": "r²SCAN", "starting_structure": "a guess, made by putting other elements into another crystal's structure, with its cell estimated from like compounds, by learned potentials and a fit to DFT's volumes"}, "ground_state": {"method": "r²SCAN", "program": "dft", "energy_above_hull_meV_per_atom": 21}, "notes_on_the_results": {"notes": ["By their coarse meshes of k-points, the list's energies can be several meV off.", "The lowest orders that were compared lie within 1 meV per magnetic atom of each other, so in this method the crystal would order only below about 10 K, if at all, unless other pairs of spins couple more strongly.", "The magnetic order is undecided, since the lowest states are too close to rank with confidence. One of them has a net moment of 7.0 μB per formula unit, and the values are for another. Spins are opposed in all of the Cm–Cm pairs at 4.21 Å and in none at 5.23 Å. The spins form alternating (010) layers, 3.9 Å apart.", "This is the lowest state found from ten collinear starts. The list's distances and energies, per Cm, are from rougher runs with fewer k-points, on the structure relaxed from parallel spins. With the full k-points, and relaxed only where that promised a gain, this state lies 0.3 meV per Cm below parallel spins. Relaxing this order promised next to no gain, so its structure is the one to which the parallel start relaxed. The order that is lowest in the list has no final run to set against this one, so the pattern of the opposed spins is in doubt. The gap depends on the order: in r²SCAN and on the same k-points, another state, with a net moment of 7.0 μB per formula unit, has a gap that is 0.13 eV narrower. The list leaves out further states, from −0.3 up."]}}